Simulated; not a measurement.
{"formula": "GdSbAt6", "space_group": "C2", "property": "magnetic ordering temperature, exchange couplings and magnons", "method": {"name": "r²SCAN+rVV10 fit to collinear orders' energies, with a classical Monte Carlo", "program": "The DFT code and UppASD 6.0.2", "known_error": "Our tests had too few crystals with such spins to give its error."}, "notes": ["These values belong to the calculated collinear order, which may well not be the real one, and another order would have others.", "The couplings are from the energies of collinear orders, with the relaxed crystal held. 14 runs were made, in cells of up to 32 atoms. The k-meshes have 9 to 20 points.", "The model leaves out anisotropy, which can hold a collinear order against a small gain.", "The Curie–Weiss temperature is much rougher than an ordering temperature, and can have the wrong sign where couplings compete.", "A coupling's neighbours are the number of such pairs that an atom of its first site has, on average.", "With the same couplings, quantum spins S would have mean-field and Curie–Weiss temperatures (S + 1)/S times as large as these classical ones.", "The model leaves out the spins' dipolar energy, which matters where they order at a few kelvin.", "The values leave out spin–orbit coupling.", "The remaining notes are on the crystal's structure and ground state.", "Nearly all the compounds of At from which the hull is built are copies of like elements' compounds, so a missing competing phase is likelier than usual.", "Spin–orbit coupling, left out unless a result names it, is strong in At. In our r²SCAN tests it raised four astatides' formation energies by 0.2 eV per At atom, lowered KAtF₄'s by as much, and narrowed the astatides' gaps by up to 0.9 eV.", "The gap in r²SCAN+rVV10 is typically 20 to 30% too narrow, by our tests.", "With spin–orbit coupling a gap in r²SCAN+rVV10 is usually too narrow, so it needn't be nearer the real one than the gap without.", "r²SCAN+rVV10 can choose the wrong magnetic order, or give one to a crystal that really has none."], "caution": "Some of these results are doubtful; see the notes after them.", "values": {"curie_temperature_K": null, "mean_field_temperature_K": null, "curie_weiss_temperature_K": -1.2, "model_keeps_the_order": false, "magnon_bandwidth_meV": null, "mean_spins_with_what_they_induce_μB": {"Gd": 7.0}, "chief_couplings": [{"pair": "Gd–Gd", "distance_Å": 7.55, "neighbours": 2, "J_meV": -0.03}, {"pair": "Gd–Gd", "distance_Å": 7.66, "neighbours": 6, "J_meV": -0.03}, {"pair": "Gd–Gd", "distance_Å": 8.77, "neighbours": 2, "J_meV": -0.04}]}, "structure": {"cell": {"a": 7.66, "b": 13.257, "c": 7.553, "beta": 109.57}, "sites": [["Gd", "2a", 0, 0, 0], ["Sb", "2a", 0, 0.666, 0], ["At", "4c", 0.2482, 0.8325, 0.26], ["At", "4c", 0.2469, 0.6667, 0.7454], ["At", "4c", 0.2507, 0.0014, 0.7442]], "relaxed_in": "r²SCAN+rVV10", "starting_structure": "a guess, made by putting other elements into another crystal's structure, with its cell estimated from like compounds, by learned potentials and a fit to DFT's volumes"}, "ground_state": {"method": "r²SCAN+rVV10", "program": "dft", "energy_above_hull_meV_per_atom": 7, "magnetic_order": "ferromagnetic", "kind_of_order_is_decided_in_this_method": false}, "notes_on_the_results": {"notes": ["They are fitted to E = −Σ J e·e over pairs of unit vectors, so a positive J favours parallel spins. There are 4 couplings, out to 8.8 Å, which take in those of longer bonds. The fit misses the energies by 0.00 meV per spin, where those energies span 0.24 meV per spin. One of the orders lies 0.24 meV per spin below the calculated order.", "All of one atom's couplings add up to: Gd −0.30 meV.", "Cooled in UppASD, the model ends in another collinear order, 0.24 meV per spin below this order. In that state the Gd–Gd pairs at 7.66 Å that are parallel in this order have a mean cosine of −0.33, and the Gd–Gd pairs at 8.77 Å that are parallel in this order have a mean cosine of −1.00.", "In a classical Monte Carlo (UppASD) the cooled state orders at 0.47 K, against 0.71 K in mean field. Since that state isn't the collinear order that was calculated, neither of its temperatures is given as a value. In one direction the order has next to no stiffness, so the Monte Carlo's figure depends much on the shape of the sample that was simulated, and isn't given as a value.", "The remaining notes are on the crystal's structure and ground state.", "The magnetic order is undecided, since the lowest states are too close to rank with confidence. The spins lie 7.6 Å or more apart and hardly couple, so they would be paramagnetic at all but the lowest temperatures."]}, "run_times": {"this_property": ["r²SCAN+rVV10 single point, 14 runs (spin-polarised): from 61 s (16 atoms, 18 k-points) to 7.2 min (32 atoms, 9 k-points) on 16 vCPUs (Intel Xeon), summing to 37 min.", "UppASD, classical Heisenberg Monte Carlo temperature scan with the model's ground state (1 spin and 5 couplings per cell, supercells of some thousands of spins): 24 s on 16 vCPUs (AMD EPYC).", "Together these used 10 vCPU-hours."]}}